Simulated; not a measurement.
{"material": "Pnma YScO₃(110) on P6₃/mmc WS₂(0001)", "family": "junctions of semiconductors and insulators", "design": {"substrate": "WS2", "film": "YScO3", "fit": 1}, "method": "One abrupt interface between two stoichiometric slabs in vacuum, at 0 K, with the film strained to the substrate. Indices are on the axes of each space group's standard setting. Each crystal was relaxed beforehand in r²SCAN+rVV10 in VASP. The learned potential PET-MAD ranked its faces and endings, and with D3 chose the arrangement, and but for magnetic metals and some other magnets set the film's thinning and inner displacements and each slab's far face, which DFT holds as they are. r²SCAN+rVV10 in our DFT code (PAW, 480 eV, dipole correction) relaxed up to 6 Å on each side of the interface, and the same atoms of each slab alone, for up to three pairs of endings. The values are those of the pair with the highest work of separation less the cost of its two cuts, which is the potential's less what the bare slabs gain in DFT. Band edges are those of the unstrained bulk crystals in HSE06, plus any spin–orbit shift from r²SCAN in VASP, lined up by the atoms' potentials in each slab's middle, and followed to the interface along any field there.", "check_against_measurements": {"summary": "The valence offsets were compared with published measurements on 103 pairs, whatever face was measured, and the conduction offsets on 40, many of them derived from measured gaps. They were 0.91 and 0.93 eV off (root mean square). Half of the valence offsets were within 0.38 eV, but 19 missed by over 1 eV, and the worst by 3.9 eV. Sorted afterwards, those with a face that is said to be made neutral by a partly filled plane, or with a warning of a field, did no better than predicting no change, and those with a gap of over 6 eV were about 1.2 eV off. The work and the dipole are unchecked. About a fifth of the library was added after this comparison: most of its magnets, ordered alloys and semimetals, every crystal of over 24 atoms, and those with Pr, Nd or a noble gas.", "properties": {"valence offset": {"bar": "missed, with a mean error in a change of 0.92 eV, against a bar of 0.35 and 1.76 for predicting no change", "least_change_taken_as_resolved": "0.95 eV"}, "conduction offset": {"bar": "missed, with a mean error in a change of 0.70 eV, against a bar of 0.35 and 1.42 for predicting no change", "least_change_taken_as_resolved": "0.95 eV"}}}, "warnings": ["Nothing tests how far the two crystals would react in time, or whether this interface could be grown. Other faces, endings or oxygen contents can give very different values."], "caution": "Some of these results are doubtful; see the notes after them.", "substrate": {"formula": "WS2", "space_group": "P6_3/mmc", "lattice_lengths_A": [3.167, 3.167, 12.419], "face": "(0001)", "cells_in_the_ending": 1, "outer_planes_before_relaxing": "S, W at 1.6 Å", "on_the_relaxed_bare_face": "each element's outermost atom lies at a depth of 0.0 Å for S and 1.6 Å for W", "hse06_gap_eV": 1.5, "r2scan_rvv10_gap_without_spin_orbit_coupling_eV": 1.11, "spin_orbit_coupling_included": true, "bare_ionisation_energy_eV": 5.46, "bare_electron_affinity_eV": 3.95}, "film": {"formula": "YScO3", "space_group": "Pnma", "lattice_lengths_A": [5.715, 7.888, 5.417], "face": "(110)", "cells_in_the_ending": 1, "outer_planes_before_relaxing": "Y, O₂ at 0.5 Å, O at 0.9 Å, Sc₂ at 1.5 Å (the cut goes through a plane of YO₃, and leaves it partly filled, with O₂)", "on_the_relaxed_bare_face": "each element's outermost atom lies at a depth of 0.0 Å for Y, 0.0 Å for O and 1.1 Å for Sc", "note": "The lattice lengths are the unstrained crystal's, and the bare levels the strained film's.", "hse06_gap_eV": 6.3, "r2scan_rvv10_gap_without_spin_orbit_coupling_eV": 5.03, "spin_orbit_coupling_included": true, "bare_ionisation_energy_eV": 5.94, "bare_electron_affinity_eV": -0.37}, "fit": "1 cell of YScO₃(110) on 6 of WS₂(0001), with [001] along [1-100], in 52.1 Å² and 152 atoms; the film is strained by +1.3% and −2.5% in the plane and +0.4% along its normal", "values": {"valence_offset_eV": -0.64, "conduction_offset_eV": 4.16, "work_of_separation_J_per_m2": 0.39, "shortest_distance_across_A": 2.99, "interface_dipole_eV": -0.16, "alignment": "straddling (type I), with the lower conduction edge in WS₂ and the higher valence edge in WS₂"}, "standard_errors": {}, "definitions": {"valence_offset_eV": "The film's valence edge less the substrate's.", "conduction_offset_eV": "The film's conduction edge less the substrate's.", "work_of_separation_J_per_m2": "The energy to part the interface into two relaxed slabs, with the film still strained.", "shortest_distance_across_A": "The shortest distance between an atom of the substrate and one of the film.", "interface_dipole_eV": "How far joining raises the film's levels against the substrate's, from where a common vacuum level puts them."}, "search": ["the learned potential PET-MAD, with D3's dispersion, relaxed 32 placings of 2 pairs of endings, and has a work of separation of 0.61 J/m² for this one", "WS₂ ends, before relaxing and in one cell of its face, in S, W at 1.6 Å", "YScO₃ ends, before relaxing and in one cell of its face, in Y, O₂ at 0.5 Å, O at 0.9 Å, Sc₂ at 1.5 Å (the cut goes through a plane of YO₃, and leaves it partly filled, with O₂)"], "other_endings": ["in the same DFT with YScO₃ ending in O₂, YO at 0.7 Å, Sc₂ at 1.4 Å, YO at 2.1 Å (the cut goes through a plane of YO₃, and leaves it partly filled, with O₂), which ranks 0.18 J/m² behind: valence offset −2.14 eV, conduction offset +2.66 eV, dipole +0.02 eV and work of separation 0.32 J/m², with a bare ionisation energy of 7.62 eV for YScO₃ and O–S nearest across (its joined cell's furthest atom, of S, moved 1.81 Å; less sure, for a rearranged joined cell)"], "bonding": "shortest distance across 2.99 Å (Y–S, the film's atom first); contacts within 1.17 times their covalent radii and 0.7 Å of both atoms' shortest: Y–S 5.8 per nm² at 2.99–3.27 Å", "structure": {"cell_A": [[0.0, 5.486, 0.0], [-9.502, 0.0, 0.0], [0.0, 0.0, 56.0]], "symbols": "S W S S W S S W S S W S S W S S W S S W S S W S S W S S W S S W S S W S S W S S W S S W S S W S S W S S W S S W S S W S S W S S W S S W S S W S Y O O O Sc Sc O Y O O O O Y O Sc Sc O Y O O O O Y O Sc Sc O Y O O O O Y O Sc Sc O Y O O O O Y O Sc Sc O Y O O O O Y O Sc Sc O Y O O O O Y O Sc Sc O Y O O O O Y O Sc Sc O O O Y", "substrate_atoms": 72, "positions_from_the_learned_potential_A": [[-4.75, 0.91, 6.77], [-6.34, 1.83, 8.33], [-4.75, 0.91, 9.89], [-6.33, 1.83, 12.94], [-4.75, 0.91, 14.5], [-6.33, 1.83, 16.07], [-4.75, 0.91, 19.15], [-6.33, 1.83, 20.71], [-4.75, 0.91, 22.28], [-6.33, 1.83, 25.33], [-4.76, 0.91, 26.91], [-6.34, 1.83, 28.45], [-6.33, 3.66, 6.77], [-7.92, 4.57, 8.33], [-6.33, 3.66, 9.89], [-7.92, 4.57, 12.94], [-6.33, 3.66, 14.5], [-7.92, 4.57, 16.07], [-6.33, 3.66, 19.15], [-7.92, 4.57, 20.71], [-6.33, 3.66, 22.28], [-7.92, 4.57, 25.32], [-6.33, 3.66, 26.9], [-7.93, 4.58, 28.44], [-1.58, 0.91, 6.77], [-3.17, 1.83, 8.33], [-1.58, 0.91, 9.89], [-3.17, 1.83, 12.94], [-1.58, 0.91, 14.5], [-3.17, 1.83, 16.07], [-1.58, 0.91, 19.15], [-3.17, 1.83, 20.71], [-1.58, 0.91, 22.28], [-3.18, 1.83, 25.35], [-1.6, 0.9, 26.9], [-3.18, 1.82, 28.48], [-3.17, 3.66, 6.77], [-4.75, 4.57, 8.33], [-3.17, 3.66, 9.89], [-4.75, 4.57, 12.94], [-3.17, 3.66, 14.5], [-4.75, 4.57, 16.07], [-3.17, 3.66, 19.15], [-4.75, 4.57, 20.71], [-3.17, 3.66, 22.28], [-4.75, 4.57, 25.35], [-3.17, 3.65, 26.92], [-4.75, 4.57, 28.47], [-7.92, 0.91, 6.77], [-0.0, 1.83, 8.33], [-7.92, 0.91, 9.89], [-0.0, 1.83, 12.94], [-7.92, 0.91, 14.5], [-0.0, 1.83, 16.07], [-7.92, 0.91, 19.15], [-0.0, 1.83, 20.71], [-7.92, 0.91, 22.28], [-0.01, 1.82, 25.33], [-7.92, 0.92, 26.87], [-0.01, 1.83, 28.41], [-9.5, 3.66, 6.77], [-1.58, 4.57, 8.33], [-9.5, 3.66, 9.89], [-1.58, 4.57, 12.94], [-0.0, 3.66, 14.5], [-1.58, 4.57, 16.07], [-0.0, 3.66, 19.15], [-1.58, 4.57, 20.71], [-0.0, 3.66, 22.28], [-1.6, 4.57, 25.34], [-0.01, 3.67, 26.88], [-1.58, 4.57, 28.48], [-9.09, 3.67, 49.23], [-1.53, 2.69, 49.17], [-9.31, 0.27, 49.09], [-6.97, 4.33, 48.75], [-7.51, 0.65, 48.1], [-2.92, 3.47, 48.05], [-8.66, 2.48, 47.49], [-1.01, 1.05, 47.36], [-5.89, 1.53, 47.33], [-4.31, 4.46, 46.93], [-3.03, 1.92, 46.89], [-1.5, 4.35, 46.88], [-6.33, 3.56, 46.75], [-8.26, 5.29, 46.44], [-9.31, 3.6, 45.78], [-4.54, 0.79, 45.97], [-0.82, 1.91, 45.26], [-2.85, 3.5, 44.98], [-7.57, 2.89, 44.94], [-5.96, 5.29, 44.73], [-4.79, 2.49, 44.67], [-3.17, 0.14, 44.45], [-7.92, 0.77, 44.41], [-0.38, 4.65, 44.13], [-1.44, 0.86, 43.56], [-6.19, 3.6, 43.56], [-2.49, 2.56, 42.97], [-4.42, 0.94, 42.68], [-9.2, 1.57, 42.66], [-7.6, 4.65, 42.43], [-6.4, 1.91, 42.36], [-4.82, 4.31, 42.13], [-0.08, 3.69, 42.11], [-2.04, 5.3, 41.83], [-3.07, 3.6, 41.24], [-7.82, 0.86, 41.23], [-4.11, 1.9, 40.64], [-6.06, 3.51, 40.36], [-1.32, 2.89, 40.34], [-9.25, 5.29, 40.11], [-8.04, 2.55, 40.04], [-6.45, 0.15, 39.81], [-1.73, 0.77, 39.79], [-3.65, 4.65, 39.5], [-4.71, 0.86, 38.91], [-9.46, 3.6, 38.91], [-5.76, 2.56, 38.33], [-7.69, 0.94, 38.03], [-2.97, 1.57, 38.01], [-1.37, 4.65, 37.78], [-0.17, 1.91, 37.71], [-8.09, 4.31, 37.48], [-3.35, 3.69, 37.47], [-5.31, 5.3, 37.18], [-6.34, 3.6, 36.59], [-1.59, 0.86, 36.59], [-7.4, 1.91, 36.02], [-9.37, 3.52, 35.73], [-4.61, 2.88, 35.71], [-2.99, 5.22, 35.51], [-1.83, 2.55, 35.44], [-0.2, 0.16, 35.22], [-4.93, 0.76, 35.15], [-6.96, 4.67, 34.9], [-7.97, 0.86, 34.34], [-3.25, 3.52, 34.18], [-9.04, 2.55, 33.73], [-1.45, 0.81, 33.4], [-6.25, 1.61, 33.3], [-4.74, 4.67, 33.27], [-3.48, 1.7, 33.25], [-1.9, 4.26, 32.84], [-6.78, 3.79, 32.78], [-8.65, 5.21, 32.66], [-0.27, 3.39, 32.03], [-4.87, 0.72, 32.07], [-0.85, 1.59, 31.44], [-7.97, 2.95, 31.12], [-6.3, 5.37, 31.08], [-8.24, 0.89, 30.84]], "relaxed_positions_A": [[-4.75, 0.91, 6.77], [-6.34, 1.83, 8.33], [-4.75, 0.91, 9.89], [-6.33, 1.83, 12.94], [-4.75, 0.91, 14.5], [-6.33, 1.83, 16.07], [-4.75, 0.91, 19.15], [-6.33, 1.83, 20.71], [-4.75, 0.91, 22.28], [-6.31, 1.85, 25.37], [-4.74, 0.93, 26.94], [-6.32, 1.85, 28.5], [-6.33, 3.66, 6.77], [-7.92, 4.57, 8.33], [-6.33, 3.66, 9.89], [-7.92, 4.57, 12.94], [-6.33, 3.66, 14.5], [-7.92, 4.57, 16.07], [-6.33, 3.66, 19.15], [-7.92, 4.57, 20.71], [-6.33, 3.66, 22.28], [-7.9, 4.59, 25.36], [-6.32, 3.68, 26.94], [-7.92, 4.59, 28.49], [-1.58, 0.91, 6.77], [-3.17, 1.83, 8.33], [-1.58, 0.91, 9.89], [-3.17, 1.83, 12.94], [-1.58, 0.91, 14.5], [-3.17, 1.83, 16.07], [-1.58, 0.91, 19.15], [-3.17, 1.83, 20.71], [-1.58, 0.91, 22.28], [-3.16, 1.84, 25.38], [-1.58, 0.92, 26.93], [-3.16, 1.84, 28.51], [-3.17, 3.66, 6.77], [-4.75, 4.57, 8.33], [-3.17, 3.66, 9.89], [-4.75, 4.57, 12.94], [-3.17, 3.66, 14.5], [-4.75, 4.57, 16.07], [-3.17, 3.66, 19.15], [-4.75, 4.57, 20.71], [-3.17, 3.66, 22.28], [-4.74, 4.59, 25.38], [-3.16, 3.67, 26.94], [-4.74, 4.58, 28.51], [-7.92, 0.91, 6.77], [-0.0, 1.83, 8.33], [-7.92, 0.91, 9.89], [0.0, 1.83, 12.94], [-7.92, 0.91, 14.5], [0.0, 1.83, 16.07], [-7.92, 0.91, 19.15], [0.0, 1.83, 20.71], [-7.92, 0.91, 22.28], [0.0, 1.85, 25.36], [-7.9, 0.94, 26.92], [0.0, 1.85, 28.46], [-9.5, 3.66, 6.77], [-1.58, 4.57, 8.33], [-9.5, 3.66, 9.89], [-1.58, 4.57, 12.94], [0.0, 3.66, 14.5], [-1.58, 4.57, 16.07], [0.0, 3.66, 19.15], [-1.58, 4.57, 20.71], [0.0, 3.66, 22.28], [-1.58, 4.59, 25.37], [0.01, 3.68, 26.92], [-1.57, 4.59, 28.51], [-9.1, 3.64, 49.31], [-1.54, 2.67, 49.26], [-9.31, 0.24, 49.17], [-6.98, 4.3, 48.83], [-7.52, 0.63, 48.18], [-2.92, 3.45, 48.13], [-8.66, 2.45, 47.57], [-1.01, 1.02, 47.44], [-5.89, 1.51, 47.41], [-4.31, 4.43, 47.01], [-3.03, 1.89, 46.97], [-1.51, 4.32, 46.96], [-6.33, 3.53, 46.84], [-8.27, 5.26, 46.52], [-9.31, 3.57, 45.86], [-4.55, 0.76, 46.05], [-0.82, 1.89, 45.34], [-2.86, 3.47, 45.06], [-7.58, 2.87, 45.02], [-5.97, 5.26, 44.81], [-4.8, 2.46, 44.75], [-3.18, 0.11, 44.53], [-7.92, 0.75, 44.49], [-0.39, 4.63, 44.21], [-1.44, 0.83, 43.64], [-6.2, 3.57, 43.64], [-2.5, 2.53, 43.05], [-4.43, 0.91, 42.76], [-9.2, 1.55, 42.74], [-7.61, 4.63, 42.51], [-6.41, 1.88, 42.44], [-4.83, 4.28, 42.21], [-0.09, 3.67, 42.2], [-2.04, 5.28, 41.91], [-3.08, 3.57, 41.32], [-7.83, 0.83, 41.32], [-4.12, 1.87, 40.72], [-6.07, 3.48, 40.44], [-1.33, 2.86, 40.42], [-9.26, 5.27, 40.19], [-8.05, 2.52, 40.12], [-6.46, 0.12, 39.89], [-1.74, 0.74, 39.87], [-3.66, 4.62, 39.58], [-4.72, 0.83, 38.99], [-9.47, 3.57, 38.99], [-5.77, 2.53, 38.41], [-7.7, 0.91, 38.11], [-2.97, 1.55, 38.1], [-1.38, 4.63, 37.87], [-0.18, 1.88, 37.79], [-8.1, 4.28, 37.57], [-3.36, 3.67, 37.55], [-5.32, 5.28, 37.26], [-6.35, 3.57, 36.67], [-1.6, 0.83, 36.67], [-7.4, 1.88, 36.09], [-9.37, 3.49, 35.83], [-4.62, 2.86, 35.77], [-3.0, 5.2, 35.56], [-1.83, 2.52, 35.48], [-0.22, 0.12, 35.29], [-4.95, 0.73, 35.25], [-6.99, 4.63, 34.97], [-8.0, 0.83, 34.44], [-3.26, 3.51, 34.26], [-9.03, 2.53, 33.79], [-1.47, 0.8, 33.48], [-6.3, 1.57, 33.33], [-4.79, 4.64, 33.36], [-3.5, 1.68, 33.31], [-1.92, 4.26, 32.89], [-6.8, 3.76, 32.88], [-8.66, 5.19, 32.74], [-0.29, 3.39, 32.13], [-4.88, 0.69, 32.19], [-0.85, 1.58, 31.5], [-7.99, 2.99, 31.14], [-6.26, 5.38, 31.07], [-8.22, 0.9, 30.99]], "largest_force_eV_per_A": 0.045}, "notes_on_the_results": {"warnings": ["YScO₃'s bare levels, and so the dipole, are those of its partly filled plane, and may be far from a real surface's. So may the line-up, where the crystals hardly bond."]}, "run_times": ["structure search with the learned potential PET-MAD and D3 (152 atoms): 334 s on 16 vCPUs (AMD EPYC).", "r²SCAN+rVV10 potentials and edges of a bulk crystal in our DFT code, 2 runs (6 to 20 atoms): 7 to 13 s each on 16 vCPUs (AMD EPYC).", "HSE06 band edges of a bulk crystal in our DFT code (6 atoms): 10 s on 16 vCPUs (AMD EPYC).", "HSE06 band edges of a bulk crystal in our DFT code (20 atoms): 14 s on 60 vCPUs (AMD EPYC).", "r²SCAN+rVV10 relaxation of a slab in our DFT code, 5 runs (72 to 152 atoms): 49 to 1,075 s each on 16 vCPUs (AMD EPYC, Intel Xeon).", "r²SCAN+rVV10 single point of a slab in our DFT code, 5 runs (72 to 152 atoms): 23 to 351 s each on 16 vCPUs (AMD EPYC, Intel Xeon)."]}